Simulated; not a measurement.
{"property": "ideal shear strength", "host": "BAs", "host_structure": "zinc-blende", "load": "shear on (1 1 1) along [1 1 -2]", "series": ["Ideal strengths of zinc-blende BAs", "The ideal strength of zinc-blende crystals in shear on (1 1 1) along [1 1 -2]"], "definition": "The crystal's (1 1 1) planes, whose normal is z, are sheared evenly towards [1 1 -2], which is x, with its atoms and the other five stresses relaxed. The ideal strength is the first peak of the true stress against the engineering strain, along a path that keeps the cell's periodicity and the symmetry that the load leaves. It is an upper bound for a crystal with no defects, and real ones usually fail far below it.", "method": "r²SCAN, PBEsol and RPBE each relaxed the crystal and followed its own path, in VASP 6.6.1 (a patched build), in a cell of 2 atoms with 10,648 k-points and Gaussian smearing of 0.1 eV. All values are from plane waves to 600 eV and the PAW datasets B_GW and As_d. Stresses were corrected for the basis's Pulay stress. An optimiser of ours relaxed whatever the load's symmetry leaves free, until what was left should change the stress by about 1% or 0.02 GPa, though a point, even the peak, can be some 6% high where the crystal is about to give way. The highest point was then nudged, within that symmetry, and relaxed again more tightly. A fall of under 2% or 0.03 GPa isn't counted as a peak. The peak is the highest calculated point, so its strain can be off by half a step, and its stress can be about 2% low. HSE06 is a single point at r²SCAN's peak, on 216 k-points. Its stress is the slope of its energy along that path, with r²SCAN's change to the finer mesh added, so it only estimates its own peak. The runs had no spin, and at the highest stress a start from parallel moments found no lower state. r²SCAN's path was tested near its highest stress, and further back if it was unstable there. The test took the phonons by finite displacements (Phonopy), at the 16 wavevectors of a supercell of 32 atoms with 108 k-points, and long waves in every direction from the elastic constants under that stress. It misses instabilities at other wavevectors, and any that has healed by that strain. Wavevectors are in the conventional cell's reciprocal vectors. Gaps are those on the k-mesh. There is no spin–orbit coupling, zero-point motion or temperature.", "known_errors": "On the cases calculated so far, the main method missed its check against published measurements, most of them taken from abstracts or at second hand: a crystal's lowest limit in shear differed from the stress at an indenter's first pop-in by 38% (1.9 GPa) at the median of 22 crystals, and was the higher in 12, and the order was right in 83% of the pairs whose measurements differ by over 30%. In a sample of cases, a finer k-mesh with less smearing moved most peaks by under 1%, but several metals' by up to 7%. Where a curve pauses, the mesh can also decide whether that pause counts as the first peak, and so change the value severalfold. Single points in a second code, our DFT code, on the same structures gave most peak stresses within 2%, and all over 1 GPa within 6%. Where PBEsol's peak was estimated in the same way as HSE06's, as a test, it missed that functional's own by 1% at the median, but by over 10% in a few cases.", "doubts": ["Some of these results are doubtful; see the notes after them."], "peak_stress_GPa": {"r2SCAN": 21.1, "PBEsol": 18.5, "RPBE": 18.3, "HSE06": 21.6}, "agreement": "The methods span 3.3 GPa, or 17% of their mean size.", "strain_at_the_peak_percent": {"r2SCAN": 42.0, "PBEsol": 49.0, "RPBE": 42.0}, "how_the_path_ends": {"r2SCAN, PBEsol and RPBE": "The stress passes through a smooth peak."}, "earlier_instability": "In r²SCAN no tested phonon or long wave is clearly unstable at a strain of 35.0%, where the stress is 97% of its highest.", "peak_stress_over_modulus_under_this_load_r2SCAN": 0.172, "unstrained_crystal": {"space_group": "F-43m (216)", "conventional_cell_to_which_the_indices_refer": {"r2SCAN": {"a_ang": 4.786}, "PBEsol": {"a_ang": 4.767}, "RPBE": {"a_ang": 4.839}}, "modulus_under_this_load_from_the_elastic_constants_r2SCAN_GPa": 123, "the_same_from_a_parabola_through_the_path's_first_three_points_r2SCAN_GPa": 124, "structure_r2SCAN": {"cell_ang": [[-0.977, 1.692, 2.763], [-0.977, -1.692, 2.763], [1.954, 0.0, 2.763]], "atoms_ang": ["B 0.000 0.000 0.000", "As 0.000 0.000 2.072"]}}, "path_r2SCAN": {"columns": ["strain_percent", "stress_GPa", "energy_meV_per_atom", "volume_change_percent", "strain_along_z_percent", "the_B–As_bond_that_stretches_most_ang", "gap_eV"], "rows": ["0.0 | 0.0 | 0.0 | 0.0 | 0.0 | 2.072 | 1.37", "1.4 | 1.7 | 1.0 | 0.0 | 0.0 | 2.073 | 1.19", "3.5 | 4.12 | 6.3 | 0.0 | 0.0 | 2.074 | 0.91", "7.0 | 7.83 | 24.4 | 0.0 | 0.2 | 2.079 | 0.45", "10.5 | 11.1 | 53.1 | 0.1 | 0.3 | 2.086 | 0.0", "14.0 | 13.7 | 90.9 | 0.1 | 0.5 | 2.095 | 0.0", "17.5 | 15.7 | 136.0 | 0.0 | 0.7 | 2.106 | 0.0", "21.0 | 17.3 | 186.6 | -0.2 | 0.9 | 2.119 | 0.0", "24.5 | 18.4 | 241.5 | -0.4 | 1.0 | 2.132 | 0.0", "28.0 | 19.4 | 299.7 | -0.7 | 1.1 | 2.147 | 0.0", "31.5 | 20.0 | 360.1 | -0.9 | 1.1 | 2.163 | 0.0", "35.0 | 20.6 | 422.1 | -1.3 | 1.1 | 2.18 | 0.0", "38.5 | 20.8 | 485.1 | -1.5 | 1.2 | 2.198 | 0.0", "42.0 | 21.1 | 548.0 | -1.8 | 1.2 | 2.219 | 0.0", "45.5 | 21.0 | 610.1 | -1.9 | 1.3 | 2.241 | 0.0", "49.0 | 21.1 | 671.5 | -2.1 | 1.5 | 2.27 | 0.0"]}, "tests_of_stability_r2SCAN": {"columns": ["strain_percent", "lowest_phonon", "stiffness_of_the_softest_long_wave_GPa"], "rows": ["35.0 | 3.93 THz at q = (0, 0.5, -0.5) | 13.5"]}, "path_PBEsol_strain_percent_and_stress_GPa": "0.0 0.0; 1.4 1.59; 3.5 3.86; 7.0 7.33; 10.5 10.3; 14.0 12.5; 17.5 14.2; 21.0 15.4; 24.5 16.4; 28.0 17.1; 31.5 17.6; 35.0 18.0; 38.5 18.3; 42.0 18.4; 45.5 18.4; 49.0 18.5; 52.5 18.3; 56.0 18.0", "path_RPBE_strain_percent_and_stress_GPa": "0.0 0.0; 1.4 1.53; 3.5 3.73; 7.0 7.09; 10.5 10.0; 14.0 12.4; 17.5 14.2; 21.0 15.6; 24.5 16.5; 28.0 17.3; 31.5 17.7; 35.0 18.1; 38.5 18.1; 42.0 18.3; 45.5 18.1; 49.0 18.1", "at_the_highest_stress_r2SCAN": {"space_group": "Cm (8)", "stresses_xx_yy_zz_yz_xz_xy_GPa_tension_positive": [-0.02, 0.03, 0.0, 0.0, 21.1, 0.0], "bonds_in_the_cell_with_their_lengths_unstrained_and_here_ang": ["1 B–As: 2.07 to 2.22", "1 B–As: 2.07 to 2.21", "2 B–As: 2.07 to 2.04"], "structure": {"cell_ang": [[0.237, 1.737, 2.796], [0.237, -1.737, 2.796], [3.008, 0.0, 2.796]], "atoms_ang": ["B -0.039 0.000 0.045", "As 0.909 0.000 2.052"]}}, "gaps_there_on_HSE06's_mesh_eV": {"HSE06": 0.0, "r2SCAN": 0.0}, "notes_on_the_results": {"doubts": ["HSE06's estimate is rough, since on its coarser k-mesh the same estimate of r²SCAN's own stress is 6% off.", "The peak is far out, so a distortion that the path forbids may well set in much earlier."]}, "run_times": ["r²SCAN relaxation of the crystal, in VASP (2 atoms): 215 s on 16 vCPUs (AMD EPYC).", "r²SCAN relaxations along the path, in VASP, 5 runs (2 atoms): 870 to 1,312 s each on 16 vCPUs (AMD EPYC, Intel Xeon).", "r²SCAN single point at the peak, and a trial of moments, in VASP (2 atoms): 593 s on 16 vCPUs (AMD EPYC).", "HSE06 single point at the peak, in VASP (2 atoms): 362 s on 32 vCPUs (Intel Xeon).", "r²SCAN single point at the peak, in VASP (2 atoms): 15 s on 16 vCPUs (AMD EPYC).", "r²SCAN phonons and stiffness of the unstrained crystal, in VASP (32 atoms): 1,911 s on 32 vCPUs (AMD EPYC).", "r²SCAN phonons and stiffness of the strained crystal, in VASP (32 atoms): 5,897 s on 32 vCPUs (AMD EPYC).", "PBEsol relaxation of the crystal, in VASP (2 atoms): 19 s on 16 vCPUs (Intel Xeon).", "PBEsol relaxations along the path, in VASP, 2 runs (2 atoms): 457 to 1,263 s each on 16 vCPUs (AMD EPYC, Intel Xeon).", "RPBE relaxation of the crystal, in VASP (2 atoms): 25 s on 16 vCPUs (AMD EPYC).", "RPBE relaxations along the path, in VASP, 2 runs (2 atoms): 1,222 to 1,440 s each on 16 vCPUs (AMD EPYC)."]}